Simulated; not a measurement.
{"property": "local vibrational modes of a defect", "host": "zinc-blende GaP", "formula": "GaP", "defect": "P on a site of Ga", "symbol": "P_Ga", "charge": "+1", "space_group_of_the_host": "F-43m", "series": ["Local modes of an atom on a site of Ga in zinc-blende GaP", "Local modes of P_Ga in zinc-blende GaP, by charge", "Local modes of P_Ga(+1) across hosts"], "method": "Every value is calculated by DFT, and not measured, in the plane-wave PAW program VASP 6.6.1, and is in the meta-GGA r²SCAN unless it's under another method's name. The cell has 64 sites, on the lattice of r²SCAN in our DFT code, with a shifted 2×2×2 k-mesh, a cutoff of 500 eV and the PAW files Ga_d_GW and P_GW. Its charge has a uniform background, and its forces no correction for that. Each run began with a rough one in PBEsol, from neutral atoms, whose mismatch in charge can set off a BRMIX warning there. The form and spin that it starts from were the lowest at this charge in HSE06, in a search of many sites, shapes and spins in our DFT code, in which this charge is stable for some Fermi levels. That leaves out states whose carrier spreads into the host's bands. Such a search misses a lower form in about 4% of cases. r²SCAN relaxed that start, and moved the light atom (P#1) by ±0.02 Å along three axes. The other force constants began as the perfect supercell's in r²SCAN, with guessed springs for new bonds. Those that a local mode needs were then calculated, by further moves along it, until at least 95% of it lay along calculated moves. That analysis is by our own code. To compare methods, r²SCAN, the screened hybrid HSE06 and the GGAs PBEsol and RPBE were each set to relax the defect in a cell of 64 sites with one k-point, and to move it there along the highest of those modes, up to three (only the highest of a degenerate set), allowing for a small change in their shape. All keep that one lattice. Each method's own would change its values. There is no dispersion term, spin–orbit coupling, temperature or zero-point expansion of the lattice.", "lab_check": "For modes of heavier atoms, r²SCAN passed a check against 45 measured lines in semiconductors, with none in an oxide. It found no mode for one. Its harmonic values of the rest were 2.0% off on average and 9% at worst, and its changes between defects in one host were 8% off, with the right sign in 269 of the 270 that were over 3%. HSE06 was about 2% off, and PBEsol and RPBE 3 to 4% too low. Over both H and heavier atoms, 45 isotope shifts were 4.6% off. Most of the measured lines were read in abstracts, reviews and tables, and no mode in a gap of the host's bands was among them.", "known_error": "No larger cell was tried in this host. In silicon, a cell of this size with this k-mesh mostly gave wavenumbers up to 3% lower than one of 216 sites, and another structure for H beside Pt or Ag. Harder PAW files at 950 eV changed 115 defects' modes by 0.5% on average and 7% at most. Moving every atom changed three defects' by at most 0.2%. A mode near a band's edge can count as local in one cell and not in another, and one can be missed if it's weakly localised, above all in a gap, or if it lies mostly on a displaced neighbour. Under 1,000 cm⁻¹ HSE06's values, which come from its forces, are now and then rough. ", "definitions": "A local mode here lies outside the perfect crystal's phonon bands (over 1% above their top, or in a gap and 2.5% clear of them), and has at least 30% of its kinetic energy on the light atoms and their neighbours. The defect's other atoms may have modes of their own, which are given apart, and only where they were calculated and lie over 2% above the bands. The point group is that of the atoms within about 3 Å of the defect, to 0.05 Å. Modes that it makes degenerate are given as one, at their mean, since the cell's shape and its k-points can split them, and can lower the point group too. Wavenumbers are harmonic unless they're called anharmonic, and are for each element's commonest isotope. Whether a mode shows in infrared absorption or Raman scattering isn't calculated. A light atom's force constants and own wavenumbers are with every other atom held, along its three principal axes, and aren't lines of a spectrum. Its quartiles are those of the wavenumbers among which its kinetic energy along that axis is shared once all atoms move. Inside the host's bands these are rough, since they rest mostly on the perfect crystal's force constants, and are no sharp lines. A small v is a vacancy.", "notes": ["In the search this charge was stable over less than 0.15 eV of Fermi levels in HSE06, so it may not occur in equilibrium.", "A light atom's bond is 3.1% off that of the search, whose cell had 216 sites, so this cell may be too small for it."], "structure_in_r²SCAN": {"shape": "One P lies on a 4-fold site of Ga, with 4 P at 2.33 to 2.34 Å.", "point_group": "Td", "atoms_Å": {"P#1": "0.000 0.000 0.000", "P#2": "1.348 1.344 1.347", "P#3": "1.347 -1.347 -1.344", "P#4": "-1.344 -1.352 1.351", "P#5": "-1.346 1.351 -1.351"}, "largest_force_left_eV/Å": 0.01}, "electrons_in_r²SCAN": {"net_spin_μB": 1, "moments_in_the_atoms'_spheres_μB": {"P#1": 0.14, "P#2": 0.08, "P#3": 0.08, "P#4": 0.09, "P#5": 0.09}, "least_gap_within_one_spin_at_the_k_point_eV": 0.86, "energies_of_other_net_spins_above_it_unrelaxed_with_64_sites_and_one_k_point_eV": {"3 μB": 2.07}}, "top_of_the_host's_phonon_bands_in_r²SCAN": "398 cm⁻¹, from the force constants of a perfect cell of 216 sites. Those lack the long-range field of the longest longitudinal optical waves, which may lie higher, or in a gap. Without that field a gap among the optical bands can also close, and a mode in it then isn't listed.", "local_modes": [{"r²SCAN_wavenumber_cm⁻¹": 291, "degeneracy": 1, "lies": "in the gap between the host's phonon bands, from 255 to 329 cm⁻¹", "motion": "It's mostly a motion of other atoms, with under a tenth of its kinetic energy on P#1.", "shares_of_its_kinetic_energy": {"P#5": 0.22, "P#2": 0.21, "P#3": 0.21, "P#4": 0.19}, "moves_for_a_longest_of_1": {"P#1": "-0.05 -0.03 0.06", "P#2": "0.56 0.56 0.59", "P#3": "0.52 -0.63 -0.55", "P#4": "-0.57 -0.52 0.54", "P#5": "-0.57 0.59 -0.57"}, "changes_of_bonds_with_those_moves": {"P#1–P#3": 1.03, "P#1–P#2": 1.01, "P#1–P#4": 0.86, "P#1–P#5": 1.02}, "by_method_with_64_sites_and_one_k_point_cm⁻¹": {"r²SCAN": 278, "HSE06": 288, "PBEsol": 270, "RPBE": 282}, "methods'_range_as_%_of_their_mean": 6.2}, {"r²SCAN_wavenumber_cm⁻¹": 276, "degeneracy": 3, "split_in_this_cell_into_cm⁻¹": [277, 276, 274], "lies": "in the gap between the host's phonon bands, from 255 to 329 cm⁻¹", "shares_of_its_kinetic_energy": {"P#1": 0.37, "P#4": 0.07, "P#5": 0.07, "P#2": 0.06, "P#3": 0.06}, "by_method_with_64_sites_and_one_k_point_cm⁻¹": {"r²SCAN": 267, "HSE06": 274, "PBEsol": 273, "RPBE": 281}, "methods'_range_as_%_of_their_mean": 5.3}], "light_atoms_in_r²SCAN": [{"atom": "P#1", "neighbours_Å": {"P#3": 2.332, "P#2": 2.332, "P#4": 2.337, "P#5": 2.337}, "principal_axes": [{"axis": "-0.01 0.70 0.72", "force_constant_eV/Å²": 9.36, "own_wavenumber_cm⁻¹": 287, "quartiles_cm⁻¹": [220, 280, 360]}, {"axis": "0.99 0.10 -0.08", "force_constant_eV/Å²": 9.28, "own_wavenumber_cm⁻¹": 285, "quartiles_cm⁻¹": [220, 280, 360]}, {"axis": "-0.13 0.71 -0.69", "force_constant_eV/Å²": 9.14, "own_wavenumber_cm⁻¹": 283, "quartiles_cm⁻¹": [220, 270, 360]}]}], "bonds_by_method_with_64_sites_and_one_k_point_Å": {"mean from P#1 to P#3, P#2, P#4 and P#5": {"r²SCAN": 2.323, "HSE06": 2.311, "PBEsol": 2.319, "RPBE": 2.311}}, "host_crystal": {"primitive_cell_Å": ["2.7260 -2.7260 0.0000", "-2.7260 0.0000 -2.7260", "2.7260 2.7260 0.0000"], "supercell_matrices": {"64 sites": [[-2, -4, -2], [-2, 0, 2], [-2, 0, -2]]}}, "run_times": ["r²SCAN relaxation, force constants and local modes, in VASP, in the small cell, on a 2×2×2 k-mesh (64 atoms): 15,415 s on 32 vCPUs (AMD EPYC).", "r²SCAN relaxation and displacements, in VASP, in the small cell (64 atoms): 1,597 s on 16 vCPUs (AMD EPYC).", "HSE06 relaxation and displacements, in VASP, in the small cell (64 atoms): 3,195 s on 32 vCPUs (Intel Xeon).", "PBEsol relaxation and displacements, in VASP, in the small cell (64 atoms): 580 s on 16 vCPUs (AMD EPYC).", "RPBE relaxation and displacements, in VASP, in the small cell (64 atoms): 714 s on 16 vCPUs (AMD EPYC).", "r²SCAN single point at another spin, in VASP, in the small cell (64 atoms): 158 s on 16 vCPUs (Intel Xeon)."]}